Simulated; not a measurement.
{"series": "Wet etching by water, helped by H₂PO₄⁻, with 3 further water molecules: Si–OSi(OH)₃, with OH or F on the centre", "what_changes": "the number of F groups on the centre", "about": "These values are gathered from the members' own records, and the series may have further members that aren't given here. A pair of members is compared in the methods that have both. The methods disagree on it if two put it in opposite orders, each by more than any stated margin, and it's otherwise too close to tell if one is within that margin. Signs are counted likewise. A percentage is null where the mean size is within the margin. Agreement between methods doesn't show that they're right.", "quantities": [{"quantity": "the free-energy barrier at 25 °C, in kJ/mol, as the largest rise from the separate reactants, their complex or an intermediate", "methods_and_checks": ["Each cluster is a free molecule, whose name gives the bond that breaks after a dash, or as atoms 1 and 2 of its SMILES, and one step's rate isn't a film's etch rate. The functionals' values are def2-TZVPD single points by PySCF 2.15.1, in SMD water unless another continuum is named, on B3LYP-D4's structures, which a learned potential proposed, and with B3LYP-D4's vibrations. Any CCSD(T) is Psi4 1.11's DLPNO, with MP2's correction to the basis limit and ωB97M-V's solvation. The separate reactants are the cluster alone, and the etchant with its waters, each at 1 mol/L but for water, which is pure. Every method's barrier is along the path whose top is the lowest found by ωB97M-V, though it may start from a minimum beside that path, and every method's highest free energy is on that same path, which needn't be the lowest by the other methods. These calculations missed their check against measurements. ωB97M-V's barriers are 13 kJ/mol (17%) off on average for molecules in water, and order 49 of 53 clearly different pairs rightly, but its differences are about as far off as the measured ones are large. Against films' etch rates it's 27 kJ/mol (30%) off for Si, Ge and their compounds, and 44 (54%) too low for metals' oxides. It orders only 24 of 35 clear pairs of films rightly, and wrongly makes nitride faster than silica in dilute HF, and Ge slower than Si in H₂O₂.", "Water's own path also runs in such a bath, so a barrier above water's doesn't mean that this etchant slows the step."], "members": [{"member": "Si(OH)₃–OSi(OH)₃", "note": "Associative.", "ωB97M-V": 66.7, "PBE0-D3(BJ)": 71.9, "r²SCAN-D4": 68.8, "LC-ωPBE-D3(BJ)": 64.6, "ωB97M-V in C-PCM": 69.9}, {"member": "Si(OH)₂F–OSi(OH)₃", "note": "Associative.", "ωB97M-V": 60.2, "PBE0-D3(BJ)": 65.0, "r²SCAN-D4": 60.0, "LC-ωPBE-D3(BJ)": 59.2, "ωB97M-V in C-PCM": 68.8}, {"member": "SiF₃–OSi(OH)₃", "note": "Associative. Its record lists a doubt.", "ωB97M-V": 45.6, "PBE0-D3(BJ)": 49.0, "r²SCAN-D4": 49.7, "LC-ωPBE-D3(BJ)": 48.7, "ωB97M-V in C-PCM": 56.2}], "agreement": {"margin": 4.0, "all methods": {"on_each_member's_sign": {"agree": 3, "disagree": 0}, "on_each_pair's_order": {"agree": 2, "disagree": 0, "too_close_to_tell": 1}}, "PBE0-D3(BJ) against ωB97M-V": {"on_each_member's_sign": {"agree": 3, "disagree": 0}, "on_each_pair's_order": {"agree": 3, "disagree": 0}, "mean_difference": 4.47, "mean_absolute_difference_as_percent_of_the_mean_size": 7.8, "mean_absolute_difference_in_changes_between_members_as_percent_of_their_mean_size": 8.5}, "r²SCAN-D4 against ωB97M-V": {"on_each_member's_sign": {"agree": 3, "disagree": 0}, "on_each_pair's_order": {"agree": 3, "disagree": 0}, "mean_difference": 2.0, "mean_absolute_difference_as_percent_of_the_mean_size": 3.7, "mean_absolute_difference_in_changes_between_members_as_percent_of_their_mean_size": 20.4}, "LC-ωPBE-D3(BJ) against ωB97M-V": {"on_each_member's_sign": {"agree": 3, "disagree": 0}, "on_each_pair's_order": {"agree": 3, "disagree": 0}, "mean_difference": 0.0, "mean_absolute_difference_as_percent_of_the_mean_size": 3.6, "mean_absolute_difference_in_changes_between_members_as_percent_of_their_mean_size": 24.6}, "ωB97M-V in C-PCM against ωB97M-V": {"on_each_member's_sign": {"agree": 3, "disagree": 0}, "on_each_pair's_order": {"agree": 2, "disagree": 0, "too_close_to_tell": 1}, "mean_difference": 7.47, "mean_absolute_difference_as_percent_of_the_mean_size": 13.0, "mean_absolute_difference_in_changes_between_members_as_percent_of_their_mean_size": 35.1}}}, {"quantity": "the path's highest free energy above the separate reactants at 25 °C, in kJ/mol", "methods_and_checks": ["Each cluster is a free molecule, whose name gives the bond that breaks after a dash, or as atoms 1 and 2 of its SMILES, and one step's rate isn't a film's etch rate. The functionals' values are def2-TZVPD single points by PySCF 2.15.1, in SMD water unless another continuum is named, on B3LYP-D4's structures, which a learned potential proposed, and with B3LYP-D4's vibrations. Any CCSD(T) is Psi4 1.11's DLPNO, with MP2's correction to the basis limit and ωB97M-V's solvation. The separate reactants are the cluster alone, and the etchant with its waters, each at 1 mol/L but for water, which is pure. Every method's barrier is along the path whose top is the lowest found by ωB97M-V, though it may start from a minimum beside that path, and every method's highest free energy is on that same path, which needn't be the lowest by the other methods. These calculations missed their check against measurements. ωB97M-V's barriers are 13 kJ/mol (17%) off on average for molecules in water, and order 49 of 53 clearly different pairs rightly, but its differences are about as far off as the measured ones are large. Against films' etch rates it's 27 kJ/mol (30%) off for Si, Ge and their compounds, and 44 (54%) too low for metals' oxides. It orders only 24 of 35 clear pairs of films rightly, and wrongly makes nitride faster than silica in dilute HF, and Ge slower than Si in H₂O₂.", "Water's own path also runs in such a bath, so a barrier above water's doesn't mean that this etchant slows the step."], "members": [{"member": "Si(OH)₃–OSi(OH)₃", "ωB97M-V": 52.2, "PBE0-D3(BJ)": 46.6, "r²SCAN-D4": 41.2, "LC-ωPBE-D3(BJ)": 49.3, "ωB97M-V in C-PCM": 44.6}, {"member": "Si(OH)₂F–OSi(OH)₃", "ωB97M-V": 43.3, "PBE0-D3(BJ)": 35.9, "r²SCAN-D4": 29.5, "LC-ωPBE-D3(BJ)": 40.2, "ωB97M-V in C-PCM": 40.4}, {"member": "SiF₃–OSi(OH)₃", "ωB97M-V": 20.0, "PBE0-D3(BJ)": 20.5, "r²SCAN-D4": 16.0, "LC-ωPBE-D3(BJ)": 20.6, "ωB97M-V in C-PCM": 24.0}], "agreement": {"margin": 4.0, "all methods": {"on_each_member's_sign": {"agree": 3, "disagree": 0}, "on_each_pair's_order": {"agree": 3, "disagree": 0}}, "PBE0-D3(BJ) against ωB97M-V": {"on_each_member's_sign": {"agree": 3, "disagree": 0}, "on_each_pair's_order": {"agree": 3, "disagree": 0}, "mean_difference": -4.17, "mean_absolute_difference_as_percent_of_the_mean_size": 11.7, "mean_absolute_difference_in_changes_between_members_as_percent_of_their_mean_size": 24.5}, "r²SCAN-D4 against ωB97M-V": {"on_each_member's_sign": {"agree": 3, "disagree": 0}, "on_each_pair's_order": {"agree": 3, "disagree": 0}, "mean_difference": -9.6, "mean_absolute_difference_as_percent_of_the_mean_size": 24.9, "mean_absolute_difference_in_changes_between_members_as_percent_of_their_mean_size": 30.4}, "LC-ωPBE-D3(BJ) against ωB97M-V": {"on_each_member's_sign": {"agree": 3, "disagree": 0}, "on_each_pair's_order": {"agree": 3, "disagree": 0}, "mean_difference": -1.8, "mean_absolute_difference_as_percent_of_the_mean_size": 5.7, "mean_absolute_difference_in_changes_between_members_as_percent_of_their_mean_size": 11.5}, "ωB97M-V in C-PCM against ωB97M-V": {"on_each_member's_sign": {"agree": 3, "disagree": 0}, "on_each_pair's_order": {"agree": 3, "disagree": 0}, "mean_difference": -2.17, "mean_absolute_difference_as_percent_of_the_mean_size": 12.6, "mean_absolute_difference_in_changes_between_members_as_percent_of_their_mean_size": 36.0}}}]}